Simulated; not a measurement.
{"series": "Adsorption of the compounds MCl4 on amorphous SiO₂ with 4.1 F per nm²", "what_changes": "the central atom M", "about": "These values are gathered from the members' own records, and the series may have further members that aren't given here. A pair of members is compared in the methods that have both. The methods disagree on it if two put it in opposite orders, each by more than any stated margin, and it's otherwise too close to tell if one is within that margin. Signs are counted likewise. A percentage is null where the mean size is within the margin. Agreement between methods doesn't show that they're right.", "quantities": [{"quantity": "adsorption energy, in eV", "methods_and_checks": ["Plane-wave PAW DFT, with one adsorbate in a periodic slab's cell. A learned potential proposed the poses, r²SCAN+rVV10 relaxed the best, and the other functionals took its lowest structure, which they relaxed again on metals and left as it was elsewhere, so another form may be lower in them. Each value is for the lowest structure found in which the adsorbate stays whole, counted from the clean slab and the free adsorbate, and is negative for binding. A member that reacted in every start, or in effect in its lowest structure, is missing. Reactions weren't searched for and no barrier was calculated, so a member with no remark on a lower product may be only metastable too. Members can also differ in their cell, as each one's coverage shows, and unlike surfaces in their slab's thickness and in how fully they're ended."], "members": [{"member": "SiCl4", "note": "0.7 per nm²; no bond to the surface, reaching below the outermost atoms; counted from a metastable form of the clean slab; its class is unchecked against measurements", "r²SCAN+rVV10": -0.5, "rev-vdW-DF2": -0.4, "RPBE-D3": -0.41, "HSE06-D3": -0.6, "ωB97M-V": -0.54}, {"member": "ZrCl4", "note": "0.7 per nm²; Zr bonded to the surface's F at 2.67 Å, reaching below the outermost atoms; counted from a metastable form of the clean slab; its class is unchecked against measurements", "r²SCAN+rVV10": -0.64, "rev-vdW-DF2": -0.47, "RPBE-D3": -0.45, "HSE06-D3": -0.77, "ωB97M-V": -0.68}, {"member": "HfCl4", "note": "0.7 per nm²; Hf bonded to the surface's F at 2.71 Å, reaching below the outermost atoms; counted from a metastable form of the clean slab; its class is unchecked against measurements", "r²SCAN+rVV10": -0.62, "rev-vdW-DF2": -0.45, "RPBE-D3": -0.45, "HSE06-D3": -0.75, "ωB97M-V": -0.67}], "agreement": {"margin": 0.05, "all methods": {"on_each_member's_sign": {"agree": 3, "disagree": 0}, "on_each_pair's_order": {"agree": 0, "disagree": 0, "too_close_to_tell": 3}}, "rev-vdW-DF2 against r²SCAN+rVV10": {"on_each_member's_sign": {"agree": 3, "disagree": 0}, "on_each_pair's_order": {"agree": 1, "disagree": 0, "too_close_to_tell": 2}, "mean_difference": 0.147, "mean_absolute_difference_as_percent_of_the_mean_size": 25.0, "mean_absolute_difference_in_changes_between_members_as_percent_of_their_mean_size": 50.0}, "RPBE-D3 against r²SCAN+rVV10": {"on_each_member's_sign": {"agree": 3, "disagree": 0}, "on_each_pair's_order": {"agree": 0, "disagree": 0, "too_close_to_tell": 3}, "mean_difference": 0.15, "mean_absolute_difference_as_percent_of_the_mean_size": 25.6, "mean_absolute_difference_in_changes_between_members_as_percent_of_their_mean_size": 71.4}, "HSE06-D3 against r²SCAN+rVV10": {"on_each_member's_sign": {"agree": 3, "disagree": 0}, "on_each_pair's_order": {"agree": 2, "disagree": 0, "too_close_to_tell": 1}, "mean_difference": -0.12, "mean_absolute_difference_as_percent_of_the_mean_size": 20.5, "mean_absolute_difference_in_changes_between_members_as_percent_of_their_mean_size": 21.4}, "ωB97M-V against r²SCAN+rVV10": {"on_each_member's_sign": {"agree": 3, "disagree": 0}, "on_each_pair's_order": {"agree": 2, "disagree": 0, "too_close_to_tell": 1}, "mean_difference": -0.0433, "mean_absolute_difference_as_percent_of_the_mean_size": 7.4, "mean_absolute_difference_in_changes_between_members_as_percent_of_their_mean_size": 7.1}}}]}